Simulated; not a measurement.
{"formula": "Y3Sc2Sn3", "space_group": "P6_3/mcm", "property": "magnetic ground state among collinear orders", "method": {"name": "r²SCAN", "program": "dft", "known_error": "On metals with no moment on V to Ni or in an f shell in our tests, it told rightly whether a magnet has a net moment or is an antiferromagnet in 4 of 7, gave moments to 7 of 18 that have no magnetic order, and made weak magnets' moments several times too large. Its competing phases and elements may have used any of our builds. Put on one zero, their energies agreed within 0.13 meV per atom in nine of ten, but about one magnetic run in fifty ended in another state."}, "notes": ["The moments are spins alone, and a site's is that within a sphere whose radius is about 0.4 of its atom's shortest bond.", "The values with spin–orbit coupling rest on a further run, with no atom moved and the spins started along c. All the others leave it out.", "The polarisation is averaged over about 0.1 eV."], "caution": "Some of these results are doubtful; see the notes after them.", "values": {"magnetic_order": "ferromagnetic", "kind_of_order_is_decided_in_this_method": false, "net_moment_μB_per_formula_unit": 0.71, "magnetisation_T": 0.04, "site_moments_μB": {"Y": 0.05, "Sc": 0.15}, "spin_polarisation_at_fermi_level_percent": 18, "with_spin_orbit": {"sizes_of_spin_moments_μB": {"Sc": 0.16}, "net_spin_moment_μB_per_formula_unit": 0.81}, "without_it_on_the_same_k_points": {"sizes_of_spin_moments_μB": {"Sc": 0.16}, "net_spin_moment_μB_per_formula_unit": 0.81}, "list_of_orders": [{"order": "parallel spins", "energy_meV_per_magnetic_atom": 0}, {"order": "spins opposed in half of the Sc–Sc pairs at 3.15 Å", "energy_meV_per_magnetic_atom": 1.4}, {"order": "no moments", "energy_meV_per_magnetic_atom": 6.2}]}, "structure": {"cell": {"a": 8.784, "c": 6.296}, "sites": [["Y", "6g", 0.2413, 0, 0.25], ["Sc", "4d", "1/3", "2/3", 0], ["Sn", "6g", 0.6007, 0, 0.25]], "relaxed_in": "r²SCAN", "starting_structure": "a guess, made by putting other elements into another crystal's structure, and relaxing or resizing it with learned potentials"}, "ground_state": {"method": "r²SCAN", "program": "dft", "energy_above_hull_meV_per_atom": 0}, "notes_on_the_results": {"notes": ["By their coarse meshes of k-points, the list's energies can be several meV off.", "The magnetic order is undecided, since the lowest states are too close to rank with confidence. One of them has opposed spins and no net moment, and the values are for another. DFT often gives a metal weak moments that the real one lacks, so this one's may not be real.", "This is the lowest state found from 14 collinear starts. The list's distances and energies, per Sc, are from rougher runs with fewer k-points, on the structure relaxed from parallel spins. With the full k-points, and relaxed only where that promised a gain, the best other state lies 1.2 meV per Sc higher."]}}